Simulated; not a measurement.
{"formula": "RbLaTe2O8", "space_group": "C2/c", "property": "effective masses", "method": {"name": "r²SCAN without spin–orbit coupling or phonons, as the bare bands' conductivity masses, averaged over each edge's carriers at 300 K", "program": "The DFT code and BoltzTraP2 26.3.1", "known_error": "We have no test on bands as narrow as its holes', whose masses depend strongly on the functional, and whose real carriers often hop as small polarons, while in our tests the electrons' masses of 12 semiconductors were 8% off HSE06's."}, "notes": ["A carrier's mass is the harmonic mean over directions.", "The distance to the next band is the least at one k-point, among the states within 0.1 eV of the edge.", "Coordinates of k are in the reciprocal axes of the conventional cell.", "The remaining notes are on the crystal's structure and ground state.", "The gap in r²SCAN is typically 20 to 30% too narrow, by our tests."], "structure": {"cell": {"a": 10.879, "b": 11.135, "c": 7.33, "beta": 128.99}, "sites": [["Rb", "4e", 0, 0.2016, 0.25], ["La", "4e", 0, 0.7886, 0.25], ["Te", "8f", 0.1862, 0.4887, 0.6929], ["O", "8f", 0.0222, 0.3947, 0.9732], ["O", "8f", 0.1369, 0.0801, 0.6889], ["O", "8f", 0.179, 0.4347, 0.4297], ["O", "8f", 0.229, 0.157, 0.1511]], "relaxed_in": "r²SCAN", "starting_structure": "a guess, made by putting other elements into another crystal's structure, and relaxing or resizing it with learned potentials"}, "values": {"electron_mass_mₑ": 0.66, "electron_masses_by_direction_mₑ": {"at 10° from the normal to the ab plane": 0.51, "along b": 0.77, "at 10° from a": 0.8}, "electron_density_of_states_mass_mₑ": 0.65, "effective_density_of_conduction_states_at_300_K_per_cm3": 1.3e+19, "conduction_bottom_at": "Γ", "distance_to_the_next_conduction_band_eV": 0.94, "hole_mass_mₑ": 6.3, "hole_masses_by_direction_mₑ": {"at 8° from c": 3.2, "at 8° from the normal to the bc plane": 10, "along b": 17}, "hole_density_of_states_mass_mₑ": 9.7, "effective_density_of_valence_states_at_300_K_per_cm3": 7.6e+20, "valence_top_at": "near k = (0.67, 0, −0.14)", "distance_to_the_next_valence_band_eV": 0.01}, "ground_state": {"method": "r²SCAN", "program": "dft", "energy_above_hull_meV_per_atom": 0, "magnetic_order": "none"}, "run_times": {"this_property": ["r²SCAN single point with band energies, 5 runs (24 atoms, 32 k-points): from 7 s (bands at 48 k-points) to 57 s (bands at 320 k-points) on 16 vCPUs, summing to 2.7 min.", "r²SCAN single point with band energies (24 atoms, 32 k-points, bands at 1 k-point): 27 s on 4 vCPUs (Intel Xeon).", "BoltzTraP2, band interpolation and Boltzmann transport (24 atoms, 8 bands, 559 irreducible k-points): 4 s on 4 vCPUs (AMD EPYC).", "Together these used 45 vCPU-minutes."]}}